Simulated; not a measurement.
{"material": "Pmmn Ag₃Sn(001) on P-4m2 CdZnTe₂(001) [zincblende (100)]", "family": "metals on semiconductors and insulators", "design": {"substrate": "CdZnTe2", "film": "Ag3Sn", "fit": 1}, "method": "One abrupt interface between two stoichiometric slabs in vacuum, at 0 K, with the film strained to the substrate. Indices are on the axes of each space group's standard setting. Each crystal was relaxed beforehand in r²SCAN+rVV10 in VASP. The learned potential PET-MAD ranked its faces and endings, and with D3 chose the arrangement, and but for magnetic metals and some other magnets set the film's thinning and inner displacements and each slab's far face, which DFT holds as they are. r²SCAN+rVV10 in our DFT code (PAW, 480 eV, dipole correction) relaxed up to 6 Å on each side of the interface, and the same atoms of each slab alone, for up to three pairs of endings. The values are those of the pair with the highest work of separation less the cost of its two cuts, which is the potential's less what the bare slabs gain in DFT. Band edges are those of the unstrained bulk crystals in HSE06, plus any spin–orbit shift from r²SCAN in VASP, lined up by the atoms' potentials in each slab's middle, and followed to the interface along any field there.", "check_against_measurements": {"summary": "The barriers were compared with published measurements on 249 pairs, whatever face was measured and with a pair's two barriers related by its measured gap, and were 0.45 eV off for electrons and 0.53 for holes (root mean square), with the largest misses on wide gaps. Their differences between two substrates under one metal beat predicting none, though for electrons only narrowly without the gaps of over 5 eV, but those between two metals on one substrate didn't: they were 0.44 eV off against 0.38, though 70% of those measured at 0.2 eV or more had the right sign. The works were compared with those of 62 pairs, mostly from liquid drops on ceramics or glass and then raised by 28% (the median by which the solid metals' calculated surface energies exceed their liquids' measured surface tensions), and were 0.76 J/m² too high on average, most of all on nitrides, SiC and diamond, and their differences were worse than predicting none (1.04 against 0.54 J/m²). The dipole is unchecked. Where two metals' barriers were calculated to differ by 0.65 eV or more, the measured difference was typically a third of that, so a ranking of metals is the calculation's, and may not hold in real contacts. The 25 electron barriers that were calculated at 0.6 eV or less, with 1.5 eV or more for holes, were 0.5 eV too low on average. About a fifth of the library was added after this comparison: most of its magnets, ordered alloys and semimetals, every crystal of over 24 atoms, and those with Pr, Nd or a noble gas. Eleven electron barriers with those metals, seven of them Cr's, were then 0.77 eV off, or 0.43 without Cr on BN, which was 2.2 eV too low. Three more were stopped unfinished.", "properties": {"electron barrier": {"bar": "missed, with an error in a change of substrate of 0.63 eV, against a bar of 0.40 and 1.31 for predicting no change", "least_change_taken_as_resolved": "0.65 eV"}, "hole barrier": {"bar": "missed, with an error in a change of substrate of 0.80 eV, against a bar of 0.40 and 1.71 for predicting no change", "least_change_taken_as_resolved": "0.8 eV"}}, "failed": {"a barrier's change between two metals on one substrate": "an error of 0.44 eV, against a bar of 0.40 and 0.38 for predicting no change", "work of separation": "an error in a change of 1.04 J/m², against a bar of 0.45 and 0.54 for predicting no change"}}, "warnings": ["Under this face, CdZnTe₂'s ordered cell has planes with unlike shares of Cd and Zn, where a random alloy's are alike. So its bare levels and the values belong to this ordering and ending, and needn't be the alloy's.", "CdZnTe₂ is a small ordered cell, which stands for a crystal whose mixed atoms are usually disordered. Its gap and band edges may differ from a random one's by a few tenths of an eV.", "Nothing tests how far the two crystals would react in time, or whether this interface could be grown. Other faces, endings or oxygen contents can give very different values."], "caution": "Some of these results are doubtful; see the notes after them.", "substrate": {"formula": "CdZnTe2", "space_group": "P-4m2", "lattice_lengths_A": [4.431, 4.431, 6.381], "face": "(001)", "cells_in_the_ending": 2, "outer_planes_before_relaxing": "Zn, Te₂ at 1.5 Å", "on_the_relaxed_bare_face": "each element's outermost atom lies at a depth of 0.0 Å for Te, 0.0 Å for Zn and 1.8 Å for Cd", "hse06_gap_eV": 1.53, "r2scan_rvv10_gap_without_spin_orbit_coupling_eV": 1.36, "spin_orbit_coupling_included": true, "bare_ionisation_energy_eV": 5.2, "bare_electron_affinity_eV": 3.67}, "film": {"formula": "Ag3Sn", "space_group": "Pmmn", "lattice_lengths_A": [4.764, 6.022, 5.165], "face": "(001)", "cells_in_the_ending": 1, "outer_planes_before_relaxing": "AgSn, Ag₂ at 0.9 Å, Ag₂ at 2.6 Å", "on_the_relaxed_bare_face": "each element's outermost atom lies at a depth of 0.0 Å for Sn and 0.2 Å for Ag", "note": "The lattice lengths are the unstrained crystal's, and the bare levels the strained film's.", "bare_work_function_eV": 4.38}, "fit": "4 cells of Ag₃Sn(001) on 6 of CdZnTe₂(001), with [010] along [110], in 117.8 Å² and 192 atoms; the film is strained by +4.0% and −1.4% in the plane and −1.8% along its normal", "values": {"electron_barrier_eV": 0.86, "hole_barrier_eV": 0.67, "work_of_separation_J_per_m2": 0.6, "shortest_distance_across_A": 2.62, "interface_dipole_eV": -0.15}, "standard_errors": {}, "definitions": {"electron_barrier_eV": "The substrate's conduction edge less the Fermi level.", "hole_barrier_eV": "The Fermi level less the substrate's valence edge.", "work_of_separation_J_per_m2": "The energy to part the interface into two relaxed slabs, with the film still strained.", "shortest_distance_across_A": "The shortest distance between an atom of the substrate and one of the film.", "interface_dipole_eV": "How far joining raises the film's levels against the substrate's, from where a common vacuum level puts them."}, "search": ["the learned potential PET-MAD, with D3's dispersion, relaxed 32 placings, and has a work of separation of 0.62 J/m² for this one", "CdZnTe₂(001) is made neutral by a partly filled outer plane, and ends, before relaxing and in 2 cells of its face, in Zn, Te₂ at 1.5 Å", "Ag₃Sn ends, before relaxing and in one cell of its face, in AgSn, Ag₂ at 0.9 Å, Ag₂ at 2.6 Å", "CdZnTe₂'s indices are on its ordered cell's axes, and its (001) is the (100) face of its parent zincblende"], "other_endings": [], "bonding": "shortest distance across 2.62 Å (Ag–Zn, the film's atom first); contacts within 1.17 times their covalent radii and 0.7 Å of both atoms' shortest: Ag–Zn 4.2 per nm² at 2.62–2.93 Å, Sn–Zn 2.5 per nm² at 2.78–2.92 Å, Ag–Te 2.5 per nm² at 2.90–3.10 Å, Sn–Te 1.7 per nm² at 2.96–3.02 Å", "structure": {"cell_A": [[4.431, 4.431, 0.0], [-13.292, 13.292, 0.0], [0.0, 0.0, 53.76]], "symbols": "Zn Te Te Cd Cd Te Te Zn Zn Te Te Cd Cd Te Te Zn Zn Te Te Cd Cd Te Te Zn Zn Te Te Cd Cd Te Te Zn Zn Te Te Cd Cd Te Te Zn Zn Te Te Cd Cd Te Te Zn Zn Te Te Cd Cd Te Te Zn Zn Te Te Cd Cd Te Te Zn Zn Te Te Cd Cd Te Te Zn Zn Te Te Cd Cd Te Te Zn Zn Te Te Cd Cd Te Te Zn Zn Te Te Cd Cd Te Te Zn Sn Ag Ag Ag Ag Ag Ag Sn Sn Ag Ag Ag Ag Ag Ag Sn Sn Ag Ag Ag Ag Ag Ag Sn Sn Ag Ag Ag Ag Ag Ag Sn Sn Ag Ag Ag Ag Ag Ag Sn Sn Ag Ag Ag Ag Ag Ag Sn Sn Ag Ag Ag Ag Ag Ag Sn Sn Ag Ag Ag Ag Ag Ag Sn Sn Ag Ag Ag Ag Ag Ag Sn Sn Ag Ag Ag Ag Ag Ag Sn Sn Ag Ag Ag Ag Ag Ag Sn Sn Ag Ag Ag Ag Ag Ag Sn", "substrate_atoms": 96, "positions_from_the_learned_potential_A": [[2.22, 2.22, 7.42], [2.22, 4.67, 7.42], [-2.21, 4.21, 7.42], [-13.28, 13.29, 9.2], [0.01, 4.43, 9.2], [-0.01, 6.64, 10.95], [0.01, 2.21, 10.94], [2.22, 2.22, 12.39], [2.22, 6.65, 12.39], [2.22, 4.43, 13.86], [-2.22, 4.43, 13.86], [0.0, 0.0, 15.58], [0.0, 4.43, 15.58], [0.0, 6.65, 17.31], [0.0, 2.22, 17.31], [2.22, 2.22, 18.77], [2.22, 6.65, 18.77], [2.22, 4.43, 20.24], [-2.22, 4.43, 20.24], [0.0, 0.0, 21.97], [0.0, 4.43, 21.97], [0.0, 6.65, 23.69], [0.0, 2.22, 23.69], [2.22, 2.22, 25.16], [2.22, 6.65, 25.16], [2.21, 4.43, 26.6], [-2.17, 4.42, 26.59], [-8.88, 17.66, 28.32], [0.03, 4.5, 28.35], [-0.22, 6.69, 30.05], [0.03, 2.2, 29.98], [-2.3, 2.48, 31.12], [-2.21, 6.65, 7.42], [-2.21, 9.1, 7.42], [-6.64, 8.64, 7.42], [-4.42, 4.43, 9.2], [-4.42, 8.86, 9.2], [-4.44, 11.08, 10.95], [-4.42, 6.64, 10.94], [-2.22, 6.65, 12.39], [-2.22, 11.08, 12.39], [-2.22, 8.86, 13.86], [-6.65, 8.86, 13.86], [-4.43, 4.43, 15.58], [-4.43, 8.86, 15.58], [-4.43, 11.08, 17.31], [-4.43, 6.65, 17.31], [-2.22, 6.65, 18.77], [-2.22, 11.08, 18.77], [-2.22, 8.86, 20.24], [-6.65, 8.86, 20.24], [-4.43, 4.43, 21.97], [-4.43, 8.86, 21.97], [-4.43, 11.08, 23.69], [-4.43, 6.65, 23.69], [-2.22, 6.65, 25.16], [-2.22, 11.08, 25.16], [-2.24, 8.87, 26.6], [-6.62, 8.85, 26.64], [-4.42, 4.43, 28.26], [-4.41, 8.82, 28.4], [-4.54, 11.0, 30.24], [-4.09, 6.56, 30.03], [-6.47, 6.57, 30.89], [-6.64, 11.08, 7.42], [-6.64, 13.53, 7.42], [-11.07, 13.07, 7.42], [-8.85, 8.86, 9.2], [-8.85, 13.29, 9.2], [-8.87, 15.51, 10.95], [-8.85, 11.07, 10.94], [-6.65, 11.08, 12.39], [-6.65, 15.51, 12.39], [-6.65, 13.29, 13.86], [-11.08, 13.29, 13.86], [-8.86, 8.86, 15.58], [-8.86, 13.29, 15.58], [-8.86, 15.51, 17.31], [-8.86, 11.08, 17.31], [-6.65, 11.08, 18.77], [-6.65, 15.51, 18.77], [-6.65, 13.29, 20.24], [-11.08, 13.29, 20.24], [-8.86, 8.86, 21.97], [-8.86, 13.29, 21.97], [-8.86, 15.51, 23.69], [-8.86, 11.08, 23.69], [-6.65, 11.08, 25.16], [-6.65, 15.51, 25.16], [-6.66, 13.3, 26.65], [-11.1, 13.3, 26.61], [-4.41, 13.12, 28.36], [-8.9, 13.46, 28.35], [-9.14, 15.59, 30.23], [-8.84, 11.09, 29.87], [-6.73, 15.54, 31.08], [-1.78, 8.64, 46.34], [-3.99, 6.42, 46.08], [-3.47, 3.62, 45.51], [-1.19, 5.9, 45.51], [-5.13, 5.28, 43.75], [-2.86, 7.56, 43.74], [-0.12, 6.98, 42.99], [-2.33, 4.76, 42.98], [-1.78, 8.64, 41.2], [-3.99, 6.42, 41.21], [-3.44, 3.66, 40.4], [-1.22, 5.87, 40.4], [-5.1, 5.31, 38.71], [-2.89, 7.53, 38.71], [-0.12, 6.98, 37.9], [-2.33, 4.76, 37.91], [-1.77, 8.61, 36.12], [-4.01, 6.4, 36.1], [-3.44, 3.66, 35.33], [-1.26, 5.82, 35.33], [-5.13, 5.3, 33.54], [-2.89, 7.51, 33.55], [-0.13, 6.93, 32.92], [-2.33, 4.74, 32.8], [-5.11, 11.97, 46.34], [-7.32, 9.75, 46.08], [-6.8, 6.95, 45.51], [-4.52, 9.23, 45.51], [-8.46, 8.61, 43.75], [-6.18, 10.88, 43.74], [-3.44, 10.3, 42.99], [-5.66, 8.08, 42.98], [-5.1, 11.96, 41.2], [-7.32, 9.74, 41.21], [-6.76, 6.98, 40.4], [-4.54, 9.19, 40.4], [-8.42, 8.64, 38.71], [-6.21, 10.85, 38.71], [-3.44, 10.3, 37.9], [-5.65, 8.08, 37.91], [-5.09, 11.97, 36.12], [-7.29, 9.75, 36.16], [-6.76, 6.97, 35.38], [-4.54, 9.17, 35.41], [-8.41, 8.71, 33.65], [-6.21, 10.9, 33.65], [-3.48, 10.29, 32.99], [-5.66, 8.17, 32.96], [-8.43, 15.29, 46.34], [-10.64, 13.07, 46.08], [-10.12, 10.27, 45.51], [-7.84, 12.55, 45.51], [-11.78, 11.93, 43.75], [-9.5, 14.21, 43.74], [-6.76, 13.62, 42.99], [-8.98, 11.41, 42.98], [-8.42, 15.28, 41.2], [-10.64, 13.07, 41.21], [-10.08, 10.3, 40.4], [-7.87, 12.51, 40.4], [-11.75, 11.96, 38.71], [-9.53, 14.18, 38.71], [-6.76, 13.62, 37.9], [-8.98, 11.41, 37.91], [-8.42, 15.3, 36.06], [-10.65, 13.1, 36.14], [-10.07, 10.34, 35.45], [-7.89, 12.53, 35.44], [-11.66, 12.04, 33.56], [-9.57, 14.13, 33.53], [-6.76, 13.65, 33.04], [-8.89, 11.4, 32.85], [1.54, 5.32, 46.34], [-0.67, 3.1, 46.08], [-0.15, 0.3, 45.51], [2.13, 2.58, 45.51], [-1.81, 1.96, 43.75], [0.47, 4.24, 43.74], [3.21, 3.66, 42.99], [0.99, 1.44, 42.98], [1.54, 5.31, 41.2], [-0.67, 3.1, 41.21], [-0.12, 0.33, 40.4], [2.1, 2.54, 40.4], [-1.78, 1.99, 38.71], [0.44, 4.21, 38.71], [3.21, 3.65, 37.9], [0.99, 1.44, 37.91], [1.53, 5.31, 36.16], [-0.67, 3.08, 36.12], [-0.11, 0.3, 35.36], [2.12, 2.54, 35.34], [-1.78, 1.92, 33.68], [0.47, 4.19, 33.62], [3.22, 3.64, 32.82], [0.93, 1.48, 32.8]], "relaxed_positions_A": [[2.22, 2.22, 7.42], [2.22, 4.67, 7.42], [-2.21, 4.21, 7.42], [-13.28, 13.29, 9.2], [0.01, 4.43, 9.2], [-0.01, 6.64, 10.95], [0.01, 2.21, 10.94], [2.22, 2.22, 12.39], [2.22, 6.65, 12.39], [2.22, 4.43, 13.86], [-2.22, 4.43, 13.86], [0.0, 0.0, 15.58], [0.0, 4.43, 15.58], [0.0, 6.65, 17.31], [0.0, 2.22, 17.31], [2.22, 2.22, 18.77], [2.22, 6.65, 18.77], [2.22, 4.43, 20.24], [-2.22, 4.43, 20.24], [0.0, 0.0, 21.97], [0.0, 4.43, 21.97], [0.0, 6.65, 23.69], [0.0, 2.22, 23.69], [2.22, 2.22, 25.16], [2.22, 6.65, 25.16], [2.22, 4.43, 26.6], [-2.16, 4.42, 26.6], [-8.88, 17.65, 28.33], [0.05, 4.5, 28.36], [-0.15, 6.71, 30.05], [0.07, 2.18, 30.0], [-2.25, 2.43, 31.17], [-2.21, 6.65, 7.42], [-2.21, 9.1, 7.42], [-6.64, 8.64, 7.42], [-4.42, 4.43, 9.2], [-4.42, 8.86, 9.2], [-4.44, 11.08, 10.95], [-4.42, 6.64, 10.94], [-2.22, 6.65, 12.39], [-2.22, 11.08, 12.39], [-2.22, 8.86, 13.86], [-6.65, 8.86, 13.86], [-4.43, 4.43, 15.58], [-4.43, 8.86, 15.58], [-4.43, 11.08, 17.31], [-4.43, 6.65, 17.31], [-2.22, 6.65, 18.77], [-2.22, 11.08, 18.77], [-2.22, 8.86, 20.24], [-6.65, 8.86, 20.24], [-4.43, 4.43, 21.97], [-4.43, 8.86, 21.97], [-4.43, 11.08, 23.69], [-4.43, 6.65, 23.69], [-2.22, 6.65, 25.16], [-2.22, 11.08, 25.16], [-2.24, 8.87, 26.59], [-6.64, 8.86, 26.63], [-4.42, 4.43, 28.24], [-4.43, 8.87, 28.37], [-4.54, 11.02, 30.25], [-4.11, 6.6, 29.96], [-6.45, 6.5, 30.9], [-6.64, 11.08, 7.42], [-6.64, 13.53, 7.42], [-11.07, 13.07, 7.42], [-8.85, 8.86, 9.2], [-8.85, 13.29, 9.2], [-8.87, 15.51, 10.95], [-8.85, 11.07, 10.94], [-6.65, 11.08, 12.39], [-6.65, 15.51, 12.39], [-6.65, 13.29, 13.86], [-11.08, 13.29, 13.86], [-8.86, 8.86, 15.58], [-8.86, 13.29, 15.58], [-8.86, 15.51, 17.31], [-8.86, 11.08, 17.31], [-6.65, 11.08, 18.77], [-6.65, 15.51, 18.77], [-6.65, 13.29, 20.24], [-11.08, 13.29, 20.24], [-8.86, 8.86, 21.97], [-8.86, 13.29, 21.97], [-8.86, 15.51, 23.69], [-8.86, 11.08, 23.69], [-6.65, 11.08, 25.16], [-6.65, 15.51, 25.16], [-6.65, 13.3, 26.65], [-11.09, 13.29, 26.61], [-4.41, 13.1, 28.36], [-8.9, 13.48, 28.34], [-9.2, 15.58, 30.23], [-8.92, 11.1, 29.86], [-6.79, 15.52, 31.1], [-1.78, 8.64, 46.39], [-3.99, 6.43, 46.13], [-3.47, 3.62, 45.56], [-1.19, 5.9, 45.56], [-5.13, 5.28, 43.79], [-2.85, 7.56, 43.79], [-0.12, 6.98, 43.04], [-2.33, 4.76, 43.03], [-1.78, 8.64, 41.25], [-3.99, 6.42, 41.25], [-3.44, 3.66, 40.45], [-1.22, 5.87, 40.45], [-5.1, 5.31, 38.76], [-2.88, 7.53, 38.76], [-0.11, 6.98, 37.95], [-2.33, 4.76, 37.95], [-1.76, 8.6, 36.14], [-4.01, 6.39, 36.17], [-3.44, 3.66, 35.34], [-1.26, 5.81, 35.33], [-5.12, 5.3, 33.59], [-2.91, 7.5, 33.64], [-0.15, 6.93, 32.94], [-2.37, 4.76, 32.8], [-5.1, 11.97, 46.39], [-7.32, 9.75, 46.13], [-6.79, 6.95, 45.56], [-4.51, 9.23, 45.56], [-8.46, 8.61, 43.79], [-6.18, 10.89, 43.79], [-3.44, 10.3, 43.04], [-5.66, 8.08, 43.03], [-5.1, 11.96, 41.25], [-7.31, 9.74, 41.25], [-6.76, 6.98, 40.45], [-4.54, 9.19, 40.45], [-8.42, 8.64, 38.76], [-6.21, 10.85, 38.76], [-3.44, 10.3, 37.95], [-5.65, 8.08, 37.95], [-5.1, 11.98, 36.09], [-7.29, 9.74, 36.21], [-6.75, 6.96, 35.4], [-4.54, 9.17, 35.44], [-8.37, 8.73, 33.66], [-6.22, 10.86, 33.67], [-3.46, 10.25, 33.02], [-5.63, 8.14, 32.99], [-8.43, 15.29, 46.39], [-10.64, 13.07, 46.13], [-10.12, 10.27, 45.56], [-7.84, 12.55, 45.56], [-11.78, 11.93, 43.79], [-9.5, 14.21, 43.79], [-6.76, 13.62, 43.04], [-8.98, 11.41, 43.03], [-8.42, 15.28, 41.25], [-10.64, 13.07, 41.25], [-10.08, 10.3, 40.45], [-7.87, 12.51, 40.45], [-11.74, 11.96, 38.76], [-9.53, 14.18, 38.76], [-6.76, 13.62, 37.95], [-8.97, 11.41, 37.95], [-8.42, 15.31, 36.04], [-10.65, 13.1, 36.17], [-10.04, 10.37, 35.43], [-7.9, 12.52, 35.44], [-11.66, 12.06, 33.56], [-9.57, 14.13, 33.55], [-6.75, 13.66, 33.07], [-8.88, 11.41, 32.8], [1.54, 5.32, 46.39], [-0.67, 3.1, 46.13], [-0.15, 0.3, 45.56], [2.13, 2.58, 45.56], [-1.81, 1.96, 43.79], [0.47, 4.24, 43.79], [3.21, 3.66, 43.04], [0.99, 1.44, 43.03], [1.55, 5.31, 41.25], [-0.67, 3.1, 41.25], [-0.11, 0.33, 40.45], [2.1, 2.54, 40.45], [-1.78, 1.99, 38.76], [0.44, 4.21, 38.76], [3.21, 3.65, 37.95], [0.99, 1.44, 37.95], [1.53, 5.33, 36.19], [-0.67, 3.07, 36.15], [-0.11, 0.32, 35.36], [2.11, 2.55, 35.34], [-1.8, 1.92, 33.7], [0.44, 4.19, 33.64], [3.2, 3.66, 32.86], [0.93, 1.48, 32.81]], "largest_force_eV_per_A": 0.018}, "notes_on_the_results": {"known_limit": "Against measurements of liquid metals on crystals with a gap, this method's works of separation did worse than predicting no change. They are those of ideal, clean faces, and can be many times the measured ones, above all on diamond, SiC and nitrides. ", "warnings": ["CdZnTe₂'s bare levels, and so the dipole, are those of its partly filled plane, and may be far from a real surface's. So may the line-up, where the crystals hardly bond.", "Alone, the slab of CdZnTe₂ has rearranged, moving an atom of Zn by 1.4 Å. Its bare levels are that slab's, and the work is measured against it."]}, "run_times": ["structure search with the learned potential PET-MAD and D3 (192 atoms): 296 s on 16 vCPUs (AMD EPYC).", "r²SCAN+rVV10 potentials and edges of a bulk crystal in our DFT code (4 atoms): 5 s on 16 vCPUs (AMD EPYC).", "HSE06 band edges of a bulk crystal in our DFT code (4 atoms): 8 s on 16 vCPUs (AMD EPYC).", "r²SCAN+rVV10 relaxation of a slab in our DFT code (192 atoms): 1,536 s on 60 vCPUs (Intel Xeon).", "r²SCAN+rVV10 single point of a slab in our DFT code (192 atoms): 321 s on 60 vCPUs (AMD EPYC).", "r²SCAN+rVV10 relaxation of a slab in our DFT code, 2 runs (96 atoms): 169 to 579 s each on 16 vCPUs (Intel Xeon).", "r²SCAN+rVV10 single point of a slab in our DFT code, 2 runs (96 atoms): 296 to 367 s each on 16 vCPUs (Intel Xeon)."]}